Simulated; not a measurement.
{"subject": "Diffusion of O as an interstitial along the Σ5 (210)[001] symmetric tilt boundary of RuAl (CsCl type)", "series": ["Interstitials diffusing along the Σ5 (210)[001] symmetric tilt boundary of RuAl (CsCl type), in which the moving element changes", "Diffusion of O as an interstitial along grain boundaries of RuAl (CsCl type), in which the boundary changes"], "method": "Plane-wave PAW r²SCAN, at a cutoff of 540 eV, with no spin–orbit coupling, zero-point energy, tunnelling or entropy. The periodic cell has 204 sites and one defect, 8.9 Å from its images. Its size is fixed, as are the atoms at its second boundary, 11.6 Å away. The perfect crystal's cell has 128 sites, and meshes that are about as dense. A learned potential proposed the defect's forms and the hops between them, some of several atoms at once, within about 4.5 Å of the boundary. An optimiser of ours then relaxed on r²SCAN's forces the forms that might be lowest, and the forms and saddles of the lowest routes, aiming at 0.03 eV/Å, on 3 k-points and with a Gaussian smearing of 0.25 eV. Those runs had no spin. Hops in which atoms pass from site to site in a ring round the cell, or that take an antisite about half its width from the rest of the defect, were left out. Each relaxed hop was traced from end to end, in steps that move no atom by more than about 1 Å, so a short one may have no points but its ends and its top. No frequencies were calculated. Each energy is a single point on 20 k-points, with a search for lower electronic states, extrapolated from a smearing of 0.15 eV. There the program solves a few k-points and interpolates to the rest, and the search's trials take a coarser mesh. The other methods are such single points on r²SCAN's deciding structures, on 20 k-points, scaled to their own volume of RuAl: PBEsol (510 eV, lengths × 0.9975) and RPBE (510 eV, lengths × 1.0131). Lengths, charges and moments are r²SCAN's. A route is a chain of hops that carries O on without end, at least partly along the named direction, and its migration barrier is its highest point over that defect's lowest form. Each migration barrier counts from the lowest state in its own cell, so where the boundary binds the mover it can have a higher one than the crystal and still carry more.", "known_errors": "In random cases without a gap, a second search, twice as hard and on another potential, changed the easiest direction's value by 0.03 eV on average (2% of the mean value), and by over 0.1 eV in 4 of 32, and the other direction's by 0.02 eV on average (1% of the mean value), and by over 0.1 eV in 3 of 32. In tests, mostly of metals' grain boundaries, a new search in a cell of about twice the area changed the easiest direction's value by 0.15 eV on average (8% of the mean value), and by over 0.1 eV in 7 of 12, and the other direction's by 0.13 eV on average (6% of the mean value), and by over 0.1 eV in 3 of 11. One ordered boundary or interface at 0 K isn't a real one, which is more disordered and has many routes.", "lab_check": "Too few measurements could be compared to pass or fail our migration barriers in conducting compounds. The mean error of r²SCAN was 1.56 eV for 3 loosely measured activation energies of guests in films of TiN (205% of their size, with all of ours too high). Such measurements disagree widely, and a film may have open gaps between its grains.", "clean_boundary": {"method": "r²SCAN", "crystal": "CsCl type", "sigma": 5, "disorientation_deg": 36.87, "energy_J_m2": 1.198, "excess_volume_A": 0.22, "work_of_separation_J_m2": 3.83, "roomiest_hole_radius_A": 2.08, "roomiest_hole_radius_in_the_bulk_A": 1.67, "repeat_in_coincidence_cells": 2, "found_by": "A search of 1,671 trials on interatomic potentials, ranked by the learned PET-MAD, varied the grains' slide, the boundary's number of atoms and its repeat, at the crystal's composition. r²SCAN relaxed the lowest candidates, and this is the lowest of those that ended soundly, or the simplest that ties with it."}, "in_the_perfect_crystal": [{"defect": "O as an interstitial", "searched": {"PET-MAD": {"starts": 19, "forms": 1, "paths": 5}, "r²SCAN": {"forms": 1, "paths": 1}}, "forms": [{"form": "A", "O": {"neighbours_A": {"Al": [1.81, 1.81], "Ru": [2.15, 2.15, 2.15, 2.16]}, "next_atom_beyond_those_A": 3.37, "Voronoi_volume_A3": 8.4, "Bader_charge_e": -1.45}, "over_the_lowest_form_eV": {"r²SCAN": 0.0}}], "main_hops": [{"hop": 1, "between_forms": ["A", "A"], "atoms_that_move_A": [["O", 2.11]], "O_at_the_top": {"neighbours_A": {"Al": [1.81, 2.12, 2.14], "Ru": [2.0, 2.0]}, "next_atom_beyond_those_A": 2.66, "Voronoi_volume_A3": 9.1, "Bader_charge_e": -1.52, "moment_muB": 0.0}, "top_over_its_two_ends_eV": {"r²SCAN": [1.6, 1.6]}, "top_over_the_lowest_form_eV": {"r²SCAN": 1.6}}], "lowest_route_in_any_direction": {"hops_in_a_repeat": 2, "repeat_A": 2.98, "highest_hop": 1, "migration_barrier_eV": {"r²SCAN": 1.6, "PBEsol": 1.38, "RPBE": 1.26}}}], "at_the_boundary": [{"defect": "O as an interstitial", "searched": {"PET-MAD": {"starts": 224, "forms": 64, "paths": 306}, "r²SCAN": {"forms": 10, "paths": 13, "further_tops_looked_at": 7}}, "forms": [{"form": "A", "O": {"height_A": 0.79, "neighbours_A": {"Al": [1.77, 1.8, 1.94], "Ru": [2.19, 2.19]}, "next_atom_beyond_those_A": 3.12, "Voronoi_volume_A3": 10.0}, "over_the_lowest_form_eV": {"r²SCAN": 0.0}}, {"form": "B", "O": {"height_A": 0.3, "neighbours_A": {"Al": [1.96, 1.96, 2.04, 2.04], "Ru": [2.26, 2.53]}, "next_atom_beyond_those_A": 2.84, "Voronoi_volume_A3": 9.5}, "over_the_lowest_form_eV": {"r²SCAN": 0.2}}, {"form": "C", "O": {"height_A": 0.31, "neighbours_A": {"Al": [1.84, 1.85, 1.93], "Ru": [2.21, 2.33]}, "next_atom_beyond_those_A": 2.74, "Voronoi_volume_A3": 9.5}, "over_the_lowest_form_eV": {"r²SCAN": 0.28}}, {"form": "D", "O": {"height_A": 1.86, "neighbours_A": {"Al": [1.88, 1.88]}, "next_atom_beyond_those_A": 2.19, "Voronoi_volume_A3": 9.7}, "over_the_lowest_form_eV": {"r²SCAN": 0.31}}, {"form": "E", "O": {"height_A": 1.93, "neighbours_A": {"Al": [1.86, 1.86]}, "next_atom_beyond_those_A": 2.18, "Voronoi_volume_A3": 9.6}, "over_the_lowest_form_eV": {"r²SCAN": 0.54}}, {"form": "F", "O": {"height_A": 0.41, "neighbours_A": {"Al": [1.97, 1.97], "Ru": [2.07, 2.1, 2.1]}, "next_atom_beyond_those_A": 2.61, "Voronoi_volume_A3": 9.9}, "over_the_lowest_form_eV": {"r²SCAN": 0.75}}, {"form": "G", "O": {"height_A": 0.11, "neighbours_A": {"Ru": [2.08, 2.12, 2.12, 2.2], "Al": [2.35, 2.35, 2.48, 2.49]}, "next_atom_beyond_those_A": 3.09, "Voronoi_volume_A3": 9.8}, "over_the_lowest_form_eV": {"r²SCAN": 1.15}}, {"form": "H", "O": {"height_A": 0.39, "neighbours_A": {"Al": [1.74, 1.74], "Ru": [2.15, 2.16, 2.17]}, "next_atom_beyond_those_A": 3.03, "Voronoi_volume_A3": 9.6}, "over_the_lowest_form_eV": {"r²SCAN": 1.39}}], "main_hops": [{"hop": 1, "between_forms": ["A", "C"], "atoms_that_move_A": [["O", 0.88]], "O_at_the_top": {"height_A": 0.44, "neighbours_A": {"Al": [1.81, 1.82, 1.84]}, "next_atom_beyond_those_A": 2.21, "Voronoi_volume_A3": 9.9}, "top_over_its_two_ends_eV": {"r²SCAN": [0.3, 0.02]}, "top_over_the_lowest_form_eV": {"r²SCAN": 0.3}}, {"hop": 2, "between_forms": ["C", "B"], "atoms_that_move_A": [["O", 1.17]], "O_at_the_top": {"height_A": 0.22, "neighbours_A": {"Al": [1.9, 2.11, 2.12, 2.29, 2.53, 2.58], "Ru": [2.24, 2.28]}, "next_atom_beyond_those_A": 2.94, "Voronoi_volume_A3": 9.3}, "top_over_its_two_ends_eV": {"r²SCAN": [0.07, 0.15]}, "top_over_the_lowest_form_eV": {"r²SCAN": 0.35}}, {"hop": 3, "between_forms": ["G", "F"], "atoms_that_move_A": [["O", 1.13]], "O_at_the_top": {"height_A": 0.35, "neighbours_A": {"Al": [2.08, 2.08], "Ru": [2.18, 2.18, 2.25, 2.4]}, "next_atom_beyond_those_A": 2.68, "Voronoi_volume_A3": 10.0}, "top_over_its_two_ends_eV": {"r²SCAN": [0.15, 0.55]}, "top_over_the_lowest_form_eV": {"r²SCAN": 1.3}}, {"hop": 4, "between_forms": ["B", "H"], "atoms_that_move_A": [["O", 2.76]], "O_at_the_top": {"height_A": 0.31, "neighbours_A": {"Al": [1.74, 1.74], "Ru": [2.07, 2.09]}, "next_atom_beyond_those_A": 2.58, "Voronoi_volume_A3": 9.8, "moment_muB": 0.06}, "top_over_its_two_ends_eV": {"r²SCAN": [1.36, 0.17]}, "top_over_the_lowest_form_eV": {"r²SCAN": 1.56}}, {"hop": 5, "between_forms": ["E", "H"], "atoms_that_move_A": [["O", 1.92]], "O_at_the_top": {"height_A": 0.82, "neighbours_A": {"Al": [1.77, 1.77], "Ru": [2.08, 2.09]}, "next_atom_beyond_those_A": 2.63, "Voronoi_volume_A3": 9.5}, "top_over_its_two_ends_eV": {"r²SCAN": [1.03, 0.19]}, "top_over_the_lowest_form_eV": {"r²SCAN": 1.58}}, {"hop": 6, "between_forms": ["G", "D"], "atoms_that_move_A": [["O", 3.51]], "O_at_the_top": {"height_A": 0.3, "neighbours_A": {"Al": [1.75, 1.75], "Ru": [2.05, 2.07]}, "next_atom_beyond_those_A": 2.87, "Voronoi_volume_A3": 10.0}, "top_over_its_two_ends_eV": {"r²SCAN": [0.64, 1.47]}, "top_over_the_lowest_form_eV": {"r²SCAN": 1.78}}], "lowest_route_along_[001]": {"hops_in_a_repeat": 4, "repeat_A": {"[001]": 2.98, "[1-20]": 0.0}, "highest_hop": 2, "migration_barrier_eV": {"r²SCAN": 0.35, "PBEsol": 0.28, "RPBE": 0.27}}, "lowest_route_along_[1-20]": {"hops_in_a_repeat": 8, "repeat_A": {"[001]": 0.0, "[1-20]": 13.34}, "highest_hop": 6, "migration_barrier_eV": {"r²SCAN": 1.78, "PBEsol": 1.65, "RPBE": 1.53}}}], "result": {"in the perfect crystal": {"migration_barrier_eV": {"r²SCAN": 1.6, "PBEsol": 1.38, "RPBE": 1.26}}, "along [001]": {"migration_barrier_eV": {"r²SCAN": 0.35, "PBEsol": 0.28, "RPBE": 0.27}}, "along [1-20]": {"migration_barrier_eV": {"r²SCAN": 1.78, "PBEsol": 1.65, "RPBE": 1.53}}, "segregation_energy_eV_negative_if_bound": {"r²SCAN": -0.73, "PBEsol": -0.86, "RPBE": -0.88}, "easiest_top_over_the_lowest_state_in_the_perfect_crystal_eV": {"r²SCAN": -0.38, "PBEsol": -0.58, "RPBE": -0.61}, "easiest_direction_less_the_perfect_crystal_eV": {"r²SCAN": -1.24, "PBEsol": -1.1, "RPBE": -0.99}, "agreement": "The methods agree on the sign. In r²SCAN, PBEsol and RPBE the migration barrier is lower along the boundary. They span 0.25 eV, or 20% of the largest.", "with_the_segregation_energy_counted": {"about": "That difference plus the segregation energy is the change in the activation energy of the flux that this defect carries, while it's dilute and in equilibrium with the perfect crystal. A strongly bound one soon fills its sites, and then gains less. Another defect may carry more.", "easiest_direction_less_the_perfect_crystal_eV": {"r²SCAN": -1.97, "PBEsol": -1.96, "RPBE": -1.87}, "agreement": "The methods agree on the sign. In r²SCAN, PBEsol and RPBE that flux has a lower activation energy along the boundary. They span 0.10 eV, or 5% of the largest."}, "log10_rates": {"about": "The common logarithm of (kT/h) exp(−E/kT), per second, with that migration barrier as E. The prefactor is assumed, and entropies and correlation are left out, so it may be off by a few powers of ten. It's for a defect that is already there.", "at_100_C": {"easiest direction": {"r²SCAN": 8.2, "PBEsol": 9.1, "RPBE": 9.2, "spread": 1.0}, "perfect crystal": {"r²SCAN": -8.7, "PBEsol": -5.7, "RPBE": -4.1, "spread": 4.6}}, "at_400_C": {"easiest direction": {"r²SCAN": 10.5, "PBEsol": 11.1, "RPBE": 11.1, "spread": 0.6}, "perfect crystal": {"r²SCAN": 1.2, "PBEsol": 2.8, "RPBE": 3.7, "spread": 2.5}}}}, "structures": {"of": "O as an interstitial, at the boundary, relaxed in r²SCAN", "cell_A": [[8.9491, 0.0, 0.0], [0.0, 13.3405, 0.0], [0.0, 0.0, 23.1187]], "boundary_at_z_A": 11.56, "symbols": "Ru Al Al Ru Al Al Ru Al Ru Ru Al Ru Ru Al Al Ru Al Al Ru Al Ru Ru Al Ru Ru Al Al Ru Al Al Ru Al Ru Ru Al Ru Ru Al Al Ru Ru Al Al Ru Ru Al Al Ru Ru Al Al Ru Ru Al Al Ru Ru Al Al Ru Ru Al Ru Ru Al Al Ru Al Al Ru Ru Al Al Ru Ru Al Al Ru Ru Al Al Ru Ru Al Al Ru Ru Al Al Ru Ru Al Ru Al Al Ru Ru Al Al Ru Ru Al Al Ru Ru Al Al Ru Ru Al Al Ru Ru Al Al Ru Ru Al Ru Ru Al Al Ru Al Al Ru Ru Al Al Ru Ru Al Al Ru Ru Al Al Ru Ru Al Al Ru Ru Al Al Ru Ru Al Ru Al Al Ru Ru Al Al Ru Ru Al Al Ru Ru Al Al Ru Ru Al Al Ru Ru Al Al Ru Ru Al Ru Ru Al Al Ru Al Al Ru Ru Al Al Ru Ru Al Al Ru Ru Al Al Ru Ru Al Al Ru Ru Al Al Ru Ru Al O", "lowest_form_A": [[0.0, 10.87, 0.19], [1.49, 8.79, 0.24], [1.49, 2.02, 0.32], [0.0, 4.01, 0.53], [1.49, 5.8, 1.63], [1.49, 12.46, 1.63], [0.0, 7.88, 1.98], [1.49, 3.63, 21.25], [0.0, 8.16, 21.51], [0.0, 1.5, 21.61], [1.49, 12.79, 22.15], [1.49, 6.19, 22.34], [2.98, 10.87, 0.19], [4.47, 8.79, 0.24], [4.47, 2.02, 0.32], [2.98, 4.01, 0.53], [4.47, 5.8, 1.63], [4.47, 12.46, 1.63], [2.98, 7.88, 1.98], [4.47, 3.63, 21.25], [2.98, 8.16, 21.51], [2.98, 1.5, 21.61], [4.47, 12.79, 22.15], [4.47, 6.19, 22.34], [5.97, 10.87, 0.19], [7.46, 8.79, 0.24], [7.46, 2.02, 0.32], [5.97, 4.01, 0.53], [7.46, 5.8, 1.63], [7.46, 12.46, 1.63], [5.97, 7.88, 1.98], [7.46, 3.63, 21.25], [5.97, 8.16, 21.51], [5.97, 1.5, 21.61], [7.46, 12.79, 22.15], [7.46, 6.19, 22.34], [0.0, 1.17, 2.05], [1.49, 3.22, 2.71], [1.49, 9.86, 2.73], [0.0, 11.8, 3.46], [0.0, 5.16, 3.46], [1.49, 7.2, 4.05], [1.49, 0.49, 4.08], [0.0, 2.49, 4.7], [0.0, 9.16, 4.71], [1.49, 4.45, 5.45], [1.49, 11.1, 5.5], [0.0, 6.5, 6.04], [-0.01, 13.13, 6.05], [1.49, 1.8, 6.7], [1.49, 8.48, 6.69], [0.01, 3.78, 7.44], [-0.01, 10.38, 7.52], [1.49, 5.82, 7.96], [1.49, 12.5, 7.97], [0.01, 1.14, 8.74], [-0.01, 7.78, 8.79], [1.49, 3.07, 9.48], [1.49, 9.65, 9.64], [0.0, 5.19, 9.94], [-0.01, 11.77, 9.89], [1.49, 0.51, 10.63], [1.49, 7.15, 10.78], [-0.03, 2.56, 11.72], [1.49, 4.58, 11.8], [1.49, 11.26, 11.78], [-0.0, 9.34, 12.08], [1.49, 7.54, 13.18], [1.49, 1.18, 13.19], [-0.01, 5.48, 13.54], [0.03, 12.14, 13.76], [1.49, 10.07, 14.27], [1.49, 3.57, 14.36], [-0.0, 1.56, 15.04], [-0.01, 8.17, 15.03], [1.49, 6.15, 15.62], [1.49, 12.91, 15.74], [0.01, 10.85, 16.28], [-0.01, 4.18, 16.3], [1.49, 8.87, 17.02], [1.49, 2.24, 17.1], [-0.0, 6.84, 17.62], [-0.01, 0.22, 17.66], [1.49, 11.53, 18.28], [1.49, 4.85, 18.27], [-0.0, 9.54, 19.01], [-0.0, 2.95, 19.12], [1.49, 7.52, 19.53], [1.49, 0.87, 19.61], [0.0, 12.17, 20.29], [0.0, 5.56, 20.37], [1.49, 10.26, 21.03], [2.98, 1.17, 2.05], [4.47, 3.22, 2.71], [4.47, 9.86, 2.73], [2.98, 11.8, 3.46], [2.98, 5.16, 3.46], [4.47, 7.2, 4.05], [4.47, 0.5, 4.08], [2.98, 2.49, 4.7], [2.98, 9.16, 4.71], [4.47, 4.45, 5.45], [4.48, 11.1, 5.5], [2.98, 6.5, 6.04], [2.99, 13.13, 6.05], [4.47, 1.81, 6.7], [4.48, 8.48, 6.68], [2.98, 3.78, 7.44], [2.99, 10.38, 7.52], [4.47, 5.81, 7.95], [4.51, 12.49, 8.0], [2.98, 1.14, 8.74], [3.0, 7.78, 8.79], [4.47, 3.08, 9.46], [4.51, 9.69, 9.71], [2.98, 5.19, 9.94], [2.99, 11.77, 9.89], [4.48, 0.55, 10.58], [4.48, 7.15, 10.78], [3.02, 2.56, 11.72], [4.5, 4.58, 11.79], [4.4, 11.39, 11.89], [2.99, 9.34, 12.08], [4.5, 7.56, 13.18], [4.45, 0.87, 13.19], [2.99, 5.48, 13.54], [2.95, 12.14, 13.76], [4.49, 10.13, 14.28], [4.47, 3.49, 14.28], [2.99, 1.56, 15.04], [2.99, 8.17, 15.03], [4.48, 6.15, 15.62], [4.49, 12.86, 15.68], [2.97, 10.85, 16.28], [3.0, 4.18, 16.3], [4.47, 8.88, 17.02], [4.49, 2.24, 17.09], [2.98, 6.84, 17.62], [2.99, 0.22, 17.66], [4.47, 11.52, 18.27], [4.48, 4.85, 18.27], [2.99, 9.54, 19.01], [2.99, 2.95, 19.12], [4.48, 7.52, 19.53], [4.48, 0.86, 19.61], [2.98, 12.17, 20.29], [2.98, 5.56, 20.36], [4.48, 10.26, 21.03], [5.97, 1.17, 2.04], [7.46, 3.22, 2.71], [7.46, 9.86, 2.73], [5.97, 11.8, 3.45], [5.97, 5.16, 3.46], [7.46, 7.2, 4.05], [7.46, 0.5, 4.08], [5.97, 2.49, 4.7], [5.97, 9.16, 4.71], [7.46, 4.45, 5.45], [7.45, 11.1, 5.5], [5.97, 6.49, 6.04], [5.97, 13.14, 6.05], [7.46, 1.81, 6.7], [7.45, 8.48, 6.68], [5.97, 3.79, 7.43], [5.97, 10.39, 7.53], [7.46, 5.81, 7.95], [7.42, 12.49, 8.0], [5.97, 1.18, 8.72], [5.97, 7.77, 8.79], [7.46, 3.08, 9.46], [7.42, 9.69, 9.71], [5.97, 5.18, 9.92], [5.97, 11.84, 10.06], [7.46, 0.55, 10.58], [7.45, 7.15, 10.78], [5.97, 2.48, 11.77], [7.44, 4.58, 11.79], [7.54, 11.39, 11.89], [5.97, 9.41, 12.1], [7.44, 7.56, 13.18], [7.48, 0.88, 13.19], [5.97, 5.48, 13.56], [5.97, 12.18, 13.62], [7.45, 10.13, 14.28], [7.46, 3.49, 14.28], [5.97, 1.55, 15.01], [5.97, 8.18, 15.04], [7.46, 6.15, 15.62], [7.44, 12.86, 15.68], [5.97, 10.85, 16.28], [5.97, 4.18, 16.28], [7.46, 8.88, 17.02], [7.45, 2.24, 17.09], [5.97, 6.84, 17.62], [5.97, 0.21, 17.66], [7.46, 11.52, 18.27], [7.45, 4.85, 18.27], [5.97, 9.55, 19.0], [5.97, 2.95, 19.12], [7.46, 7.52, 19.53], [7.46, 0.86, 19.61], [5.97, 12.17, 20.29], [5.97, 5.56, 20.37], [7.46, 10.26, 21.03], [1.49, -0.38, 12.35]], "top_of_the_easiest_route_A": [[0.0, 10.87, 0.19], [1.49, 8.79, 0.24], [1.49, 2.02, 0.32], [0.0, 4.01, 0.53], [1.49, 5.8, 1.63], [1.49, 12.46, 1.63], [0.0, 7.88, 1.98], [1.49, 3.63, 21.25], [0.0, 8.16, 21.51], [0.0, 1.5, 21.61], [1.49, 12.79, 22.15], [1.49, 6.19, 22.34], [2.98, 10.87, 0.19], [4.47, 8.79, 0.24], [4.47, 2.02, 0.32], [2.98, 4.01, 0.53], [4.47, 5.8, 1.63], [4.47, 12.46, 1.63], [2.98, 7.88, 1.98], [4.47, 3.63, 21.25], [2.98, 8.16, 21.51], [2.98, 1.5, 21.61], [4.47, 12.79, 22.15], [4.47, 6.19, 22.34], [5.97, 10.87, 0.19], [7.46, 8.79, 0.24], [7.46, 2.02, 0.32], [5.97, 4.01, 0.53], [7.46, 5.8, 1.63], [7.46, 12.46, 1.63], [5.97, 7.88, 1.98], [7.46, 3.63, 21.25], [5.97, 8.16, 21.51], [5.97, 1.5, 21.61], [7.46, 12.79, 22.15], [7.46, 6.19, 22.34], [0.0, 1.17, 2.05], [1.49, 3.22, 2.71], [1.49, 9.86, 2.73], [0.0, 11.8, 3.46], [0.0, 5.17, 3.46], [1.49, 7.2, 4.05], [1.49, 0.5, 4.09], [0.0, 2.5, 4.7], [0.0, 9.17, 4.72], [1.49, 4.46, 5.45], [1.49, 11.11, 5.52], [0.0, 6.51, 6.04], [0.0, 13.14, 6.07], [1.48, 1.83, 6.69], [1.49, 8.5, 6.69], [0.0, 3.8, 7.44], [-0.01, 10.41, 7.55], [1.5, 5.83, 7.96], [1.47, 12.48, 8.02], [0.01, 1.19, 8.73], [0.0, 7.8, 8.8], [1.51, 3.1, 9.49], [1.48, 9.73, 9.66], [-0.0, 5.2, 9.94], [0.02, 11.87, 10.08], [1.51, 0.57, 10.58], [1.51, 7.18, 10.78], [0.0, 2.47, 11.75], [1.46, 4.63, 11.8], [1.52, 11.31, 11.89], [0.0, 9.34, 12.09], [1.49, 7.55, 13.19], [1.48, 0.9, 13.22], [-0.01, 5.47, 13.57], [0.02, 12.19, 13.6], [1.47, 10.12, 14.3], [1.5, 3.48, 14.26], [-0.02, 1.55, 15.04], [-0.0, 8.17, 15.03], [1.5, 6.14, 15.62], [1.48, 12.85, 15.69], [-0.01, 10.85, 16.28], [0.0, 4.17, 16.27], [1.49, 8.88, 17.02], [1.49, 2.23, 17.09], [0.0, 6.83, 17.62], [-0.01, 0.21, 17.65], [1.49, 11.52, 18.26], [1.49, 4.84, 18.26], [0.0, 9.54, 19.0], [-0.0, 2.94, 19.11], [1.49, 7.51, 19.53], [1.49, 0.86, 19.6], [0.0, 12.17, 20.29], [0.0, 5.55, 20.36], [1.49, 10.26, 21.03], [2.98, 1.17, 2.05], [4.47, 3.22, 2.71], [4.48, 9.86, 2.73], [2.98, 11.8, 3.46], [2.98, 5.17, 3.46], [4.48, 7.2, 4.05], [4.48, 0.5, 4.09], [2.98, 2.49, 4.7], [2.98, 9.17, 4.71], [4.47, 4.46, 5.45], [4.48, 11.11, 5.51], [2.98, 6.51, 6.05], [2.98, 13.14, 6.07], [4.49, 1.83, 6.68], [4.48, 8.49, 6.68], [2.98, 3.79, 7.44], [2.99, 10.38, 7.54], [4.47, 5.83, 7.96], [4.5, 12.49, 8.01], [2.99, 1.16, 8.69], [2.98, 7.8, 8.78], [4.46, 3.1, 9.48], [4.49, 9.71, 9.68], [2.98, 5.21, 9.94], [3.0, 11.8, 9.94], [4.51, 0.59, 10.56], [4.46, 7.18, 10.78], [2.96, 2.69, 11.92], [4.49, 4.63, 11.8], [4.46, 11.36, 11.89], [2.99, 9.36, 12.1], [4.48, 7.54, 13.19], [4.45, 0.86, 13.18], [2.98, 5.48, 13.55], [2.99, 12.12, 13.76], [4.49, 10.11, 14.29], [4.46, 3.47, 14.24], [2.98, 1.53, 15.03], [2.98, 8.18, 15.04], [4.47, 6.14, 15.62], [4.49, 12.85, 15.7], [2.98, 10.84, 16.28], [2.98, 4.16, 16.28], [4.48, 8.87, 17.02], [4.47, 2.22, 17.09], [2.98, 6.83, 17.61], [2.98, 0.21, 17.65], [4.47, 11.52, 18.27], [4.47, 4.84, 18.26], [2.98, 9.54, 19.01], [2.98, 2.94, 19.11], [4.47, 7.52, 19.53], [4.47, 0.86, 19.6], [2.98, 12.17, 20.29], [2.98, 5.55, 20.36], [4.48, 10.26, 21.03], [5.97, 1.17, 2.05], [7.46, 3.22, 2.71], [7.46, 9.86, 2.73], [5.97, 11.8, 3.46], [5.97, 5.17, 3.46], [7.46, 7.2, 4.05], [7.46, 0.5, 4.09], [5.97, 2.5, 4.7], [5.97, 9.17, 4.71], [7.46, 4.46, 5.45], [7.46, 11.11, 5.52], [5.97, 6.51, 6.04], [5.98, 13.14, 6.07], [7.47, 1.83, 6.7], [7.46, 8.5, 6.69], [5.97, 3.8, 7.44], [5.97, 10.4, 7.54], [7.46, 5.83, 7.96], [7.47, 12.49, 8.04], [5.97, 1.19, 8.71], [5.97, 7.8, 8.8], [7.46, 3.1, 9.47], [7.47, 9.73, 9.69], [5.97, 5.2, 9.94], [5.97, 11.84, 10.04], [7.45, 0.56, 10.59], [7.46, 7.17, 10.78], [5.94, 2.49, 11.76], [7.46, 4.56, 11.8], [7.44, 11.34, 11.89], [5.96, 9.35, 12.09], [7.45, 7.55, 13.18], [7.44, 0.88, 13.19], [5.98, 5.47, 13.56], [5.96, 12.16, 13.65], [7.46, 10.12, 14.28], [7.45, 3.48, 14.29], [5.95, 1.54, 15.02], [5.97, 8.17, 15.04], [7.46, 6.14, 15.63], [7.46, 12.85, 15.66], [5.97, 10.85, 16.28], [5.95, 4.17, 16.27], [7.46, 8.88, 17.02], [7.45, 2.23, 17.08], [5.96, 6.83, 17.62], [5.97, 0.21, 17.65], [7.46, 11.52, 18.27], [7.46, 4.84, 18.25], [5.96, 9.54, 19.01], [5.96, 2.94, 19.11], [7.46, 7.52, 19.53], [7.46, 0.86, 19.6], [5.97, 12.17, 20.29], [5.97, 5.55, 20.36], [7.46, 10.26, 21.02], [3.3, 13.11, 11.78]]}, "run_times": ["search for forms and paths on the learned potential PET-MAD (205 atoms): 4,988 s on 16 vCPUs (AMD EPYC).", "r²SCAN relaxations of forms, paths and saddles in the DFT code, 28 runs (205 atoms): 121 to 3,049 s each on 16 vCPUs (AMD EPYC, Intel Xeon).", "search for forms and paths on the learned potential PET-MAD, 11 runs (129 to 205 atoms): 5 to 751 s each on 8 vCPUs (AMD EPYC, Intel Xeon).", "r²SCAN single point, with a search for lower electronic states, in the DFT code, 15 runs (204 to 205 atoms): 55 to 105 s each on one H100.", "PBEsol stresses of the perfect crystal, for its lattice, in the DFT code (2 atoms): 5 s on 16 vCPUs (AMD EPYC).", "PBEsol single point, with a search for lower electronic states, in the DFT code, 6 runs (129 to 205 atoms): 25 to 30 s each on one H100.", "RPBE stresses of the perfect crystal, for its lattice, in the DFT code (2 atoms): 5 s on 16 vCPUs (AMD EPYC).", "RPBE single point, with a search for lower electronic states, in the DFT code, 6 runs (129 to 205 atoms): 23 to 31 s each on one H100.", "r²SCAN single point, with a search for lower electronic states, in the DFT code, in which at least one calculation stopped for want of memory: 129 s on 16 vCPUs (AMD EPYC).", "PBEsol single point, with a search for lower electronic states, in the DFT code, 2 runs (128 to 204 atoms): 121 to 481 s each on 16 vCPUs (AMD EPYC, Intel Xeon).", "RPBE single point, with a search for lower electronic states, in the DFT code, 2 runs (128 to 204 atoms): 146 to 1,062 s each on 16 vCPUs (AMD EPYC, Intel Xeon).", "r²SCAN relaxations of forms, paths and saddles in the DFT code, 2 runs (129 atoms): 318 to 940 s each on 8 vCPUs (AMD EPYC 9755, Intel Xeon).", "r²SCAN single point, with a search for lower electronic states, in the DFT code, 3 runs (128 to 129 atoms): 397 to 878 s each on 16 vCPUs (AMD EPYC, AMD EPYC 9755, Intel Xeon 6975P-C)."]}